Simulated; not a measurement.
{"formula": "La2Si3", "space_group": "P-1", "property": "plasma frequency and Fermi velocity", "method": {"name": "r²SCAN", "program": "The DFT code and BoltzTraP2 26.3.1", "known_error": "In our tests on 28 metals, its plasma frequencies missed the measured ones by 13% in the median and were mostly too high, most of all in the magnets Fe and FeSn, at 1.7 and 2.6 times the measured."}, "notes": ["BoltzTraP2 interpolated the bands from 1852 irreducible k-points. The sums over the Fermi surface are at 300 K, without spin–orbit coupling. The plasma frequency is Drude's, unscreened. All electrons are taken to have one mean free path λ, which isn't calculated. Correlations that make electrons heavier are left out."], "caution": "The crystal's structure or ground state is in some doubt; see the notes after the results.", "values": {"plasma_frequency_eV": 1.84, "rms_fermi_velocity_1e5_m_per_s": 2.64, "resistivity_times_mean_free_path_1e-16_ohm_m2": 41.2, "lowest_plasma_frequency_eV": 1.52, "highest_plasma_frequency_eV": 2.09, "resistivity_times_mean_free_path_along_best_axis_1e-16_ohm_m2": 32.7, "resistivity_times_mean_free_path_along_worst_axis_1e-16_ohm_m2": 53.7}, "structure": {"cell": {"a": 6.011, "b": 8.421, "c": 10.418, "alpha": 109.15, "beta": 96.92, "gamma": 99.17}, "sites": [["La", "2i", 0.0441, 0.2467, 0.4547], ["La", "2i", 0.1423, 0.2433, 0.8698], ["La", "2i", 0.3136, 0.5467, 0.2431], ["La", "2i", 0.4236, 0.0725, 0.1673], ["Si", "2i", 0.0727, 0.8196, 0.8701], ["Si", "2i", 0.1996, 0.5623, 0.7281], ["Si", "2i", 0.2471, 0.9171, 0.3773], ["Si", "2i", 0.3232, 0.6709, 0.9771], ["Si", "2i", 0.3564, 0.085, 0.6216], ["Si", "2i", 0.4279, 0.6211, 0.5628]], "relaxed_in": "r²SCAN", "starting_structure": "a guess, made by putting other elements into another crystal's structure, and relaxing or resizing it with learned potentials"}, "ground_state": {"method": "r²SCAN", "program": "dft", "energy_above_hull_meV_per_atom": 58, "magnetic_order": "none"}, "notes_on_the_results": {"notes": ["The plasma frequency is 2.09 eV at 15° from the normal to the ab plane, 1.85 at 26° from [1−10] and 1.52 at 10° from [110], with a root mean square of 1.84. On their own k-mesh, these sums have 0.45 states per eV and atom at the Fermi level.", "The resistivity times λ is 32.7 × 10⁻¹⁶ Ω m² at 19° from the normal to the ab plane, 42.4 at 29° from a and 53.7 at 10° from [110], with a harmonic mean of 41.2.", "The remaining notes are on the crystal's structure and ground state.", "Another structure of this formula, one built by analogy with a form of Tb₂Si₃, in space group Cmcm, lies 38 meV per atom below the crystal."]}, "run_times": {"this_property": ["r²SCAN single point with band energies, 8 runs (20 atoms, 112 k-points): from 48 s (bands at 232 k-points) to 3.0 min (bands at 926 k-points) on 16 vCPUs (Intel Xeon), summing to 12 min.", "BoltzTraP2, band interpolation and Boltzmann transport, 4 runs (20 atoms): from 3 s (6 bands, 82 irreducible k-points) to 19 s (7 bands, 1,852 irreducible k-points) on 4 vCPUs (AMD EPYC), summing to 29 s.", "Together these used 3.2 vCPU-hours."]}}